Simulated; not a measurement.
{"material": "amorphous Si₆₁Al₃₀Ti₉ oxynitride with 7% N", "family": "silicate, aluminate and oxynitride glasses", "design": {"Al": 30, "Mg": 0, "Sr": 0, "La": 0, "Y": 0, "Sc": 0, "Ta": 0, "Ti": 9, "nitrogen": 7}, "nominal_atomic_percent": {"Si": 21.88, "Al": 10.76, "Ti": 3.23, "O": 59.64, "N": 4.49}, "method": "One small cell of this glass, which a learned potential quenched from the melt. r²SCAN in the DFT code relaxed the atoms without spin, in a cell whose volume the potential had set, and HSE06 was run on the result. A gap lies between a cell's highest filled and lowest empty levels at Γ, so tail and defect states count. The formation energy is from the elements' crystals and O₂ and N₂ molecules, with no correction. The quench is many orders of magnitude faster than any real melt's, and the glass has no hydrogen or pores, so a deposited film may be denser or lighter. This composition may crystallise, unmix or lose nitrogen when it is really melted.", "check_against_measurements": "None of these values has been checked against measurements.", "atoms_in_the_cell": {"Al": 8, "N": 4, "O": 46, "Si": 17, "Ti": 3}, "shows_crystalline_order": false, "formation_energy_ev_per_atom": -2.799, "r2scan_gap_ev": 2.273, "hse06_gap_ev": 3.489, "relaxation": {"converged": true, "steps": 7, "energy_change_ev": -0.139, "largest_force_left_ev_per_angstrom": 0.061}, "structure_from_the_learned_potential": {"cubic_cell_side_angstrom": 10.257, "positions_angstrom": {"Al": [[8.164, 1.252, 9.37], [7.22, 8.777, 0.369], [0.481, 7.098, 7.239], [4.884, 8.724, 7.521], [2.99, 5.88, 8.529], [6.276, 7.828, 4.992], [0.854, 1.029, 4.822], [1.094, 0.697, 9.608]], "N": [[1.421, 6.818, 8.809], [8.352, 4.124, 5.311], [3.291, 9.776, 2.504], [9.351, 8.338, 7.724]], "O": [[4.695, 7.934, 5.921], [0.352, 2.668, 4.624], [5.168, 0.315, 4.366], [7.991, 5.976, 7.59], [3.414, 4.933, 9.886], [5.465, 8.623, 1.057], [3.808, 6.784, 1.481], [7.682, 7.168, 9.769], [7.291, 10.074, 9.563], [7.605, 0.782, 3.213], [8.284, 4.591, 0.565], [0.196, 0.234, 6.208], [8.424, 9.058, 1.599], [2.683, 8.897, 0.278], [4.342, 0.067, 7.906], [8.884, 3.258, 2.8], [0.947, 7.567, 2.556], [1.797, 5.166, 1.761], [10.051, 5.952, 6.17], [3.768, 7.742, 8.549], [5.499, 7.486, 3.482], [1.759, 7.829, 6.217], [7.044, 1.722, 5.57], [4.2, 2.026, 2.81], [5.839, 3.627, 4.174], [6.399, 6.19, 1.365], [7.176, 9.299, 5.172], [4.521, 0.608, 0.195], [1.365, 9.515, 8.48], [2.482, 1.593, 9.218], [4.86, 2.601, 8.72], [6.458, 3.019, 1.684], [9.778, 0.789, 8.689], [8.636, 1.835, 0.77], [2.545, 6.142, 4.082], [6.504, 8.217, 7.762], [7.49, 2.641, 8.665], [6.185, 4.872, 9.271], [0.038, 5.208, 3.65], [0.243, 0.04, 3.387], [6.113, 3.882, 6.786], [0.583, 0.135, 0.932], [4.319, 4.412, 2.111], [7.488, 6.633, 5.192], [3.303, 5.507, 6.87], [2.574, 0.909, 4.677]], "Si": [[1.286, 6.024, 3.054], [3.781, 0.71, 3.663], [10.137, 9.81, 7.584], [2.256, 8.219, 9.078], [7.9, 7.531, 8.071], [5.278, 7.164, 1.978], [3.306, 5.235, 1.188], [6.841, 3.332, 5.444], [8.472, 5.691, 6.023], [9.604, 3.814, 4.159], [6.77, 0.457, 4.59], [6.169, 3.484, 8.362], [7.149, 5.633, 0.044], [8.041, 3.232, 1.453], [4.036, 9.581, 1.0], [4.054, 1.237, 8.99], [5.221, 3.252, 2.724]], "Ti": [[9.027, 0.351, 2.163], [1.429, 9.287, 2.227], [3.114, 6.827, 5.671]]}}, "structure_relaxed_by_dft": {"cubic_cell_side_angstrom": 10.257, "positions_angstrom": {"Al": [[8.166, 1.25, 9.357], [7.213, 8.783, 0.352], [0.484, 7.069, 7.26], [4.883, 8.717, 7.515], [2.959, 5.866, 8.535], [6.292, 7.834, 5.019], [0.854, 1.041, 4.826], [1.108, 0.655, 9.611]], "N": [[1.396, 6.8, 8.849], [8.356, 4.129, 5.314], [3.3, 9.802, 2.477], [9.345, 8.334, 7.685]], "O": [[4.699, 7.938, 5.914], [0.342, 2.666, 4.583], [5.177, 0.324, 4.346], [8.056, 5.952, 7.634], [3.419, 4.945, 9.902], [5.469, 8.61, 1.042], [3.805, 6.803, 1.503], [7.691, 7.17, 9.775], [7.309, 10.061, 9.532], [7.666, 0.772, 3.29], [8.27, 4.568, 0.554], [0.183, 0.239, 6.202], [8.37, 9.077, 1.628], [2.693, 8.923, 0.247], [4.356, 0.077, 7.889], [8.849, 3.255, 2.803], [0.974, 7.587, 2.54], [1.788, 5.18, 1.75], [10.078, 5.942, 6.156], [3.751, 7.741, 8.528], [5.552, 7.509, 3.472], [1.789, 7.821, 6.267], [7.036, 1.735, 5.599], [4.173, 2.048, 2.795], [5.856, 3.616, 4.164], [6.395, 6.183, 1.35], [7.176, 9.318, 5.237], [4.575, 0.598, 0.176], [1.371, 9.512, 8.453], [2.493, 1.573, 9.254], [4.854, 2.606, 8.707], [6.432, 3.024, 1.67], [9.786, 0.781, 8.689], [8.598, 1.811, 0.781], [2.516, 6.141, 4.09], [6.503, 8.184, 7.769], [7.49, 2.641, 8.656], [6.178, 4.873, 9.252], [0.017, 5.219, 3.623], [0.258, 0.026, 3.376], [6.109, 3.9, 6.779], [0.551, 0.084, 0.915], [4.326, 4.457, 2.133], [7.498, 6.645, 5.26], [3.248, 5.514, 6.873], [2.569, 0.884, 4.662]], "Si": [[1.286, 6.03, 3.049], [3.783, 0.729, 3.652], [10.132, 9.801, 7.573], [2.245, 8.205, 9.057], [7.91, 7.518, 8.061], [5.289, 7.164, 1.985], [3.299, 5.264, 1.196], [6.844, 3.343, 5.441], [8.497, 5.68, 6.045], [9.595, 3.823, 4.144], [6.765, 0.46, 4.64], [6.166, 3.482, 8.347], [7.149, 5.621, 0.033], [8.018, 3.224, 1.453], [4.045, 9.587, 0.974], [4.061, 1.231, 8.981], [5.21, 3.271, 2.723]], "Ti": [[9.003, 0.352, 2.177], [1.434, 9.308, 2.232], [3.113, 6.832, 5.673]]}}, "run_times": ["a learned potential's quench at 7 K/ps in LAMMPS, 4 melts to a run, 4 runs (399 to 404 atoms): 3,995 to 4,216 s each on 4 vCPUs (AMD EPYC).", "a learned potential's quench of 6 small cells in LAMMPS (81 atoms): 217 s on 4 vCPUs (AMD EPYC).", "r²SCAN relaxation, 6 runs (78 to 81 atoms): 32 to 72 s each on 16 vCPUs (AMD EPYC, Intel Xeon).", "r²SCAN single point, 6 runs (78 to 81 atoms): 6 to 8 s each on 16 vCPUs (AMD EPYC).", "HSE06 single point, 6 runs (78 to 81 atoms): 13 to 24 s each on 16 vCPUs (AMD EPYC, Intel Xeon)."]}